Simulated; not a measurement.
{"formula": "Ba8Rh3RuO16", "space_group": "I4/mmm", "property": "magnetic ground state among collinear orders", "method": {"name": "r²SCAN", "program": "dft", "known_error": "On oxides and halides that come out as metals without a U in our tests, it told rightly whether a magnet has a net moment or is an antiferromagnet in 25 of 44, and gave moments to 32 of 38 that have no magnetic order. Its competing phases and elements may have used any of our builds. Put on one zero, their energies agreed within 0.13 meV per atom in nine of ten, but about one magnetic run in fifty ended in another state."}, "notes": ["The moments are spins alone, and a site's is that within a sphere whose radius is about 0.4 of its atom's shortest bond. That holds only a third to three quarters of a 4d or 5d ion's spin.", "A label such as Rh1 counts that element's sites, in the structure's order.", "Without a U, r²SCAN can turn an insulating oxide or halide with moments into a metal.", "The ground state leaves out spin–orbit coupling, which is strong on Rh and Ru, and can change or remove the moments, and with them the order and any gap.", "r²SCAN can give a metal moments that are too large, or that the real one lacks, and can choose the wrong order."], "caution": "Some of these results are doubtful; see the notes after them.", "values": {"magnetic_order": "ferromagnetic", "kind_of_order_is_decided_in_this_method": false, "net_moment_μB_per_formula_unit": 4.92, "magnetisation_T": 0.13, "site_moments_μB": {"Rh1": 0.13, "Rh2": 0.53, "Ru": 1.42, "O2": 0.1, "O3": 0.14, "O4": 0.03, "O5": 0.15}, "spin_polarisation_at_fermi_level_percent": -34, "list_of_orders": [{"order": "parallel spins", "energy_meV_per_magnetic_atom": 0}, {"order": "spins opposed in none of the Rh2–Rh2 pairs at 4.01 Å and half of the Rh2–Ru pairs at 7.24 Å", "energy_meV_per_magnetic_atom": 0.0}, {"order": "spins opposed in none of the Rh2–Rh2 pairs at 4.01 Å and all of the Rh2–Ru pairs at 7.24 Å", "energy_meV_per_magnetic_atom": 0.1}]}, "structure": {"cell": {"a": 5.667, "c": 26.669}, "sites": [["Ba", "4e", 0, 0, 0.1779], ["Ba", "4e", 0, 0, 0.3211], ["Ba", "8g", 0, 0.5, 0.0728], ["Rh", "2a", 0, 0, 0], ["Rh", "4d", 0, 0.5, 0.25], ["Ru", "2b", 0, 0, 0.5], ["O", "4e", 0, 0, 0.0779], ["O", "4e", 0, 0, 0.4251], ["O", "8f", 0.25, 0.25, 0.25], ["O", "8g", 0, 0.5, 0.173], ["O", "8h", 0.255, 0.255, 0]], "relaxed_in": "r²SCAN", "starting_structure": "a guess, made by putting other elements into another crystal's structure, and relaxing or resizing it with learned potentials"}, "ground_state": {"method": "r²SCAN", "program": "dft", "energy_above_hull_meV_per_atom": 0}, "notes_on_the_results": {"notes": ["By their coarse meshes of k-points, the list's energies can be several meV off.", "The polarisation is averaged over about 0.1 eV, and is negative since it favours the minority spin.", "The magnetic order is undecided, since the lowest states are too close to rank with confidence. One of them has opposed spins and no net moment, and the values are for another. The pairs that O bridges at over 140° are Rh–O–Rh at 4.01 Å (180°).", "This is the lowest state found from 15 collinear starts. The list's distances and energies, per magnetic atom, are from rougher runs with fewer k-points, on the structure relaxed from parallel spins. With the full k-points, and relaxed only where that promised a gain, the best other state lies within 0.1 meV per magnetic atom of it. The list leaves out further states, from +11.5 up. The atoms that count as magnetic here are 2/3 of the Rh and all of the Ru."]}}